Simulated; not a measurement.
{"material": "P4₂/mnm Ti₂N(110) on P-3m1 TiS₂(0001)", "family": "metals on semiconductors and insulators", "design": {"substrate": "TiS2", "film": "Ti2N", "fit": 1}, "method": "One abrupt interface between two stoichiometric slabs in vacuum, at 0 K, with the film strained to the substrate. Indices are on the axes of each space group's standard setting. Each crystal was relaxed beforehand in r²SCAN+rVV10 in VASP. The learned potential PET-MAD ranked its faces and endings, and with D3 chose the arrangement, and but for magnetic metals and some other magnets set the film's thinning and inner displacements and each slab's far face, which DFT holds as they are. r²SCAN+rVV10 in our DFT code (PAW, 480 eV, dipole correction) relaxed up to 6 Å on each side of the interface, and the same atoms of each slab alone, for up to three pairs of endings. The values are those of the pair with the highest work of separation less the cost of its two cuts, which is the potential's less what the bare slabs gain in DFT. Band edges are those of the unstrained bulk crystals in HSE06, plus any spin–orbit shift from r²SCAN in VASP, lined up by the atoms' potentials in each slab's middle, and followed to the interface along any field there.", "check_against_measurements": {"summary": "The barriers were compared with published measurements on 249 pairs, whatever face was measured and with a pair's two barriers related by its measured gap, and were 0.45 eV off for electrons and 0.53 for holes (root mean square), with the largest misses on wide gaps. Their differences between two substrates under one metal beat predicting none, though for electrons only narrowly without the gaps of over 5 eV, but those between two metals on one substrate didn't: they were 0.44 eV off against 0.38, though 70% of those measured at 0.2 eV or more had the right sign. The works were compared with those of 62 pairs, mostly from liquid drops on ceramics or glass and then raised by 28% (the median by which the solid metals' calculated surface energies exceed their liquids' measured surface tensions), and were 0.76 J/m² too high on average, most of all on nitrides, SiC and diamond, and their differences were worse than predicting none (1.04 against 0.54 J/m²). The dipole is unchecked. Where two metals' barriers were calculated to differ by 0.65 eV or more, the measured difference was typically a third of that, so a ranking of metals is the calculation's, and may not hold in real contacts. The 25 electron barriers that were calculated at 0.6 eV or less, with 1.5 eV or more for holes, were 0.5 eV too low on average. About a fifth of the library was added after this comparison: most of its magnets, ordered alloys and semimetals, every crystal of over 24 atoms, and those with Pr, Nd or a noble gas. Eleven electron barriers with those metals, seven of them Cr's, were then 0.77 eV off, or 0.43 without Cr on BN, which was 2.2 eV too low. Three more were stopped unfinished.", "properties": {"electron barrier": {"bar": "missed, with an error in a change of substrate of 0.63 eV, against a bar of 0.40 and 1.31 for predicting no change", "least_change_taken_as_resolved": "0.65 eV"}, "hole barrier": {"bar": "missed, with an error in a change of substrate of 0.80 eV, against a bar of 0.40 and 1.71 for predicting no change", "least_change_taken_as_resolved": "0.8 eV"}}, "failed": {"a barrier's change between two metals on one substrate": "an error of 0.44 eV, against a bar of 0.40 and 0.38 for predicting no change", "work of separation": "an error in a change of 1.04 J/m², against a bar of 0.45 and 0.54 for predicting no change"}}, "known_limit": "Against measurements of liquid metals on crystals with a gap, this method's works of separation did worse than predicting no change. They are those of ideal, clean faces, and can be many times the measured ones, above all on diamond, SiC and nitrides.", "warnings": ["Nothing tests how far the two crystals would react in time, or whether this interface could be grown. Other faces, endings or oxygen contents can give very different values."], "caution": "Some of these results are doubtful; see the notes after them.", "substrate": {"formula": "TiS2", "space_group": "P-3m1", "lattice_lengths_A": [3.412, 3.412, 5.724], "face": "(0001)", "cells_in_the_ending": 1, "outer_planes_before_relaxing": "S, Ti at 1.4 Å, S at 2.8 Å", "on_the_relaxed_bare_face": "each element's outermost atom lies at a depth of 0.0 Å for S and 1.4 Å for Ti", "hse06_gap_eV": 0.61, "r2scan_rvv10_gap_without_spin_orbit_coupling_eV": 0.12, "spin_orbit_coupling_included": false, "bare_ionisation_energy_eV": 6.28, "bare_electron_affinity_eV": 5.67}, "film": {"formula": "Ti2N", "space_group": "P4_2/mnm", "lattice_lengths_A": [4.933, 4.933, 3.024], "face": "(110)", "cells_in_the_ending": 1, "outer_planes_before_relaxing": "Ti, Ti at 0.7 Å, Ti₂N₂ at 2.1 Å", "on_the_relaxed_bare_face": "each element's outermost atom lies at a depth of 0.0 Å for Ti and 1.8 Å for N", "note": "The lattice lengths are the unstrained crystal's, and the bare levels the strained film's.", "bare_work_function_eV": 3.53}, "fit": "2 cells of Ti₂N(110) on 4 of TiS₂(0001), with [001] along [1-100], in 40.3 Å² and 96 atoms; the film is strained by −2.2% and −2.3% in the plane and +1.3% along its normal", "values": {"electron_barrier_eV": 0.23, "hole_barrier_eV": 0.38, "work_of_separation_J_per_m2": 3.47, "shortest_distance_across_A": 2.32, "interface_dipole_eV": -2.37}, "standard_errors": {"electron_barrier_eV": 0.2, "hole_barrier_eV": 0.2, "interface_dipole_eV": 0.2}, "definitions": {"electron_barrier_eV": "The substrate's conduction edge less the Fermi level.", "hole_barrier_eV": "The Fermi level less the substrate's valence edge.", "work_of_separation_J_per_m2": "The energy to part the interface into two relaxed slabs, with the film still strained.", "shortest_distance_across_A": "The shortest distance between an atom of the substrate and one of the film.", "interface_dipole_eV": "How far joining raises the film's levels against the substrate's, from where a common vacuum level puts them.", "standard_errors": "Rough allowances for tied endings, a field in a slab, charge in r²SCAN's bands or a semimetal's gap on the k-mesh. They aren't statistical, and leave out the method's own error."}, "search": ["the learned potential PET-MAD, with D3's dispersion, relaxed 30 placings of 3 pairs of endings, and has a work of separation of 3.99 J/m² for this one", "TiS₂ ends, before relaxing and in one cell of its face, in S, Ti at 1.4 Å, S at 2.8 Å", "Ti₂N ends, before relaxing and in one cell of its face, in Ti, Ti at 0.7 Å, Ti₂N₂ at 2.1 Å"], "other_endings": ["in the same DFT with Ti₂N ending in Ti, Ti₂N₂ at 1.4 Å, Ti at 2.8 Å, which ranks 0.60 J/m² behind: electron barrier 0.23 eV, hole barrier 0.38 eV, dipole −2.22 eV and work of separation 2.88 J/m², with a bare work function of 3.68 eV for Ti₂N and Ti–S nearest across (its joined cell's furthest atom, of S, moved 0.32 Å; less sure, for charge in r²SCAN's own bands)"], "bonding": "shortest distance across 2.32 Å (Ti–S, the film's atom first); contacts within 1.17 times their covalent radii and 0.7 Å of both atoms' shortest: Ti–S 32.2 per nm² at 2.32–2.75 Å", "structure": {"cell_A": [[0.0, 5.91, 0.0], [-6.824, 0.0, 0.0], [0.0, 0.0, 48.0]], "symbols": "S Ti S S Ti S S Ti S S Ti S S Ti S S Ti S S Ti S S Ti S S Ti S S Ti S S Ti S S Ti S S Ti S S Ti S S Ti S S Ti S Ti Ti N N Ti Ti Ti Ti N N Ti Ti Ti Ti N N Ti Ti Ti Ti N N Ti Ti Ti Ti N N Ti Ti Ti Ti N N Ti Ti Ti Ti N N Ti Ti Ti Ti N N Ti Ti", "substrate_atoms": 48, "positions_from_the_learned_potential_A": [[-1.71, 0.98, 6.94], [-3.42, 5.9, 8.35], [-3.41, 1.97, 9.76], [-1.71, 0.98, 12.67], [-3.41, 0.0, 14.07], [-3.41, 1.97, 15.48], [-1.71, 0.98, 18.39], [-3.41, 0.0, 19.8], [-3.41, 1.97, 21.2], [-1.69, 0.87, 24.11], [-3.58, 0.04, 25.47], [-3.32, 2.05, 26.71], [-3.41, 3.93, 6.94], [-5.12, 2.94, 8.35], [-5.12, 4.92, 9.76], [-3.41, 3.94, 12.67], [-5.12, 2.96, 14.07], [-5.12, 4.93, 15.48], [-3.41, 3.94, 18.39], [-5.12, 2.96, 19.8], [-5.12, 4.93, 21.2], [-3.4, 4.01, 24.14], [-5.14, 3.17, 25.57], [-5.14, 5.09, 27.28], [-5.12, 0.98, 6.94], [-0.0, 5.9, 8.35], [-0.0, 1.97, 9.76], [-5.12, 0.98, 12.67], [0.0, 0.0, 14.07], [-0.0, 1.97, 15.48], [-5.12, 0.98, 18.39], [0.0, 0.0, 19.8], [-0.0, 1.97, 21.2], [-5.15, 1.11, 24.13], [-6.68, 0.09, 25.55], [-0.07, 2.08, 26.93], [-0.0, 3.93, 6.94], [-1.71, 2.94, 8.35], [-1.71, 4.92, 9.76], [-6.82, 3.94, 12.67], [-1.71, 2.96, 14.07], [-1.71, 4.93, 15.48], [-6.82, 3.94, 18.39], [-1.71, 2.96, 19.8], [-1.71, 4.93, 21.2], [-6.81, 4.08, 24.15], [-1.65, 2.83, 25.22], [-1.67, 5.04, 27.7], [-1.29, 2.06, 40.83], [-5.32, 2.06, 40.82], [-6.72, 0.58, 41.06], [-3.31, 2.06, 40.83], [-3.3, 0.59, 39.5], [-6.72, 0.59, 38.87], [-4.7, 2.06, 37.41], [-1.92, 2.06, 37.41], [-3.31, 0.59, 37.42], [-6.72, 2.06, 37.42], [-6.72, 0.59, 36.0], [-3.31, 0.59, 35.35], [-1.29, 2.06, 33.91], [-5.34, 2.07, 33.91], [-6.72, 0.59, 33.91], [-3.31, 2.07, 33.91], [-3.3, 0.58, 32.51], [-6.76, 0.59, 31.81], [-4.74, 2.07, 30.49], [-1.96, 2.07, 30.46], [-3.34, 0.59, 30.49], [-6.76, 2.06, 30.3], [-6.75, 0.58, 28.86], [-3.49, 0.57, 28.49], [-1.29, 5.02, 40.83], [-5.32, 5.02, 40.82], [-6.72, 3.54, 41.06], [-3.31, 5.02, 40.83], [-3.3, 3.54, 39.5], [-6.72, 3.54, 38.87], [-4.7, 5.02, 37.41], [-1.92, 5.02, 37.41], [-3.31, 3.54, 37.42], [-6.72, 5.02, 37.42], [-6.72, 3.54, 36.0], [-3.31, 3.54, 35.35], [-1.29, 5.02, 33.91], [-5.34, 5.03, 33.91], [-6.72, 3.54, 33.91], [-3.31, 5.02, 33.91], [-3.3, 3.55, 32.5], [-6.77, 3.54, 31.81], [-4.74, 5.02, 30.52], [-1.94, 5.02, 30.38], [-3.34, 3.54, 30.45], [-6.73, 5.02, 30.33], [-6.71, 3.52, 28.87], [-3.53, 3.58, 28.41]], "relaxed_positions_A": [[-1.71, 0.98, 6.94], [-3.42, 5.9, 8.35], [-3.41, 1.97, 9.76], [-1.71, 0.98, 12.67], [-3.41, 0.0, 14.07], [-3.41, 1.97, 15.48], [-1.71, 0.98, 18.39], [-3.41, 0.0, 19.8], [-3.41, 1.97, 21.2], [-1.68, 0.85, 24.09], [-3.66, 0.08, 25.39], [-3.31, 2.04, 26.73], [-3.41, 3.93, 6.94], [-5.12, 2.94, 8.35], [-5.12, 4.92, 9.76], [-3.41, 3.94, 12.67], [-5.12, 2.96, 14.07], [-5.12, 4.93, 15.48], [-3.41, 3.94, 18.39], [-5.12, 2.96, 19.8], [-5.12, 4.93, 21.2], [-3.39, 4.01, 24.15], [-5.16, 3.18, 25.58], [-5.16, 5.08, 27.26], [-5.12, 0.98, 6.94], [-0.0, 5.9, 8.35], [-0.0, 1.97, 9.76], [-5.12, 0.98, 12.67], [0.0, 0.0, 14.07], [0.0, 1.97, 15.48], [-5.12, 0.98, 18.39], [0.0, 0.0, 19.8], [0.0, 1.97, 21.2], [-5.14, 1.17, 24.02], [-6.57, 0.12, 25.49], [-0.08, 2.07, 26.94], [-0.0, 3.93, 6.94], [-1.71, 2.94, 8.35], [-1.71, 4.92, 9.76], [-6.82, 3.94, 12.67], [-1.71, 2.96, 14.07], [-1.71, 4.93, 15.48], [-6.82, 3.94, 18.39], [-1.71, 2.96, 19.8], [-1.71, 4.93, 21.2], [-6.83, 4.08, 24.14], [-1.64, 2.78, 25.2], [-1.66, 5.01, 27.88], [-1.3, 2.05, 40.91], [-5.32, 2.05, 40.9], [-6.72, 0.57, 41.14], [-3.31, 2.05, 40.91], [-3.3, 0.57, 39.58], [-6.72, 0.57, 38.95], [-4.7, 2.05, 37.49], [-1.92, 2.05, 37.49], [-3.31, 0.57, 37.5], [-6.73, 2.05, 37.5], [-6.72, 0.57, 36.07], [-3.31, 0.57, 35.43], [-1.29, 2.05, 33.99], [-5.34, 2.06, 33.99], [-6.72, 0.57, 33.99], [-3.31, 2.05, 33.98], [-3.29, 0.57, 32.57], [-6.77, 0.57, 31.88], [-4.72, 2.05, 30.55], [-1.96, 2.05, 30.52], [-3.33, 0.57, 30.53], [-6.75, 2.05, 30.38], [-6.69, 0.58, 28.95], [-3.55, 0.56, 28.52], [-1.3, 5.0, 40.91], [-5.32, 5.0, 40.9], [-6.72, 3.53, 41.14], [-3.31, 5.0, 40.91], [-3.3, 3.53, 39.58], [-6.72, 3.53, 38.95], [-4.7, 5.01, 37.49], [-1.92, 5.01, 37.49], [-3.31, 3.53, 37.5], [-6.73, 5.01, 37.5], [-6.72, 3.53, 36.07], [-3.31, 3.53, 35.43], [-1.29, 5.0, 33.99], [-5.34, 5.01, 33.99], [-6.72, 3.53, 33.99], [-3.31, 5.01, 33.98], [-3.29, 3.53, 32.57], [-6.77, 3.53, 31.88], [-4.72, 5.0, 30.61], [-1.93, 5.01, 30.46], [-3.32, 3.53, 30.5], [-6.71, 5.0, 30.41], [-6.65, 3.51, 28.95], [-3.61, 3.57, 28.45]], "largest_force_eV_per_A": 0.044}, "notes_on_the_results": {"warnings": ["The Fermi level has reached r²SCAN's own conduction band, whose carriers hold it back, so the barriers are less sure. The edges are read just behind the relaxed atoms.", "The crystals have begun to react or mix, and the values include that. These atoms have lost at least half of their shortest bonds to their own crystal, and are bonded to the other: 1 S of TiS₂ (from Ti to Ti)."]}, "run_times": ["structure search with the learned potential PET-MAD and D3 (96 atoms): 102 s on 16 vCPUs (AMD EPYC).", "r²SCAN+rVV10 potentials and edges of a bulk crystal in our DFT code (3 atoms): 9 s on 16 vCPUs (Intel Xeon).", "HSE06 band edges of a bulk crystal in our DFT code (3 atoms): 12 s on 16 vCPUs (Intel Xeon).", "r²SCAN+rVV10 relaxation of a slab in our DFT code, 5 runs (48 to 96 atoms): 16 to 402 s each on 16 vCPUs (AMD EPYC, Intel Xeon).", "r²SCAN+rVV10 single point of a slab in our DFT code, 5 runs (48 to 96 atoms): 24 to 297 s each on 16 vCPUs (AMD EPYC, Intel Xeon)."]}